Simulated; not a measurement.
{"formula": "CmAtO5", "space_group": "C2/c", "property": "plasma frequency and Fermi velocity", "method": {"name": "r²SCAN", "program": "The DFT code and BoltzTraP2 26.3.1", "known_error": "In our tests on 28 metals, its plasma frequencies missed the measured ones by 13% in the median and were mostly too high, most of all in the magnets Fe and FeSn, at 1.7 and 2.6 times the measured."}, "notes": ["BoltzTraP2 interpolated the bands from 2685 irreducible k-points. The sums over the Fermi surface are at 300 K, without spin–orbit coupling. The plasma frequency is Drude's, unscreened. All electrons are taken to have one mean free path λ, which isn't calculated. Correlations that make electrons heavier are left out.", "In reality an actinide's 5f bands are much changed by spin–orbit coupling and by correlation, which are left out, so these figures are only a rough guide wherever those bands reach the Fermi level.", "These are the figures of the magnetic order that is given, and can change much with that order.", "The remaining notes are on the crystal's structure and ground state.", "Nearly all the compounds of At and Cm from which the hull is built are copies of like elements' compounds, so a missing competing phase is likelier than usual.", "Spin–orbit coupling, left out unless a result names it, is strong in At. In our r²SCAN tests it raised four astatides' formation energies by 0.2 eV per At atom, lowered KAtF₄'s by as much, and narrowed the astatides' gaps by up to 0.9 eV.", "A partly filled 5f shell has several states in r²SCAN, and a calculation can end in one that is up to 0.1 eV per atom above the lowest, with another gap and another ranking of the magnetic orders.", "The ground state's moments on curium are the spins alone, without the orbital moments that spin–orbit coupling brings. The real moments on curium, and their order, may be quite different, or they may vanish.", "r²SCAN can choose the wrong magnetic order in a metal."], "caution": "Some of these results are doubtful; see the notes after them.", "values": {"plasma_frequency_eV": 0.53, "rms_fermi_velocity_1e5_m_per_s": 2.28, "resistivity_times_mean_free_path_1e-16_ohm_m2": 602, "lowest_plasma_frequency_eV": 0.18, "highest_plasma_frequency_eV": 0.87, "resistivity_times_mean_free_path_along_best_axis_1e-16_ohm_m2": 253, "resistivity_times_mean_free_path_along_worst_axis_1e-16_ohm_m2": null}, "structure": {"cell": {"a": 9.184, "b": 6.638, "c": 7.965, "beta": 115.75}, "sites": [["Cm", "4e", 0, 0.463, 0.25], ["At", "4a", 0, 0, 0], ["O", "4e", 0, 0.0889, 0.25], ["O", "8f", 0.0075, 0.3001, 0.9709], ["O", "8f", 0.237, 0.0126, 0.6211]], "relaxed_in": "r²SCAN", "starting_structure": "a guess, made by putting other elements into another crystal's structure, with its cell estimated from like compounds, by learned potentials and a fit to DFT's volumes"}, "ground_state": {"method": "r²SCAN", "program": "dft", "energy_above_hull_meV_per_atom": 140, "magnetic_order": "antiferromagnetic"}, "notes_on_the_results": {"notes": ["The plasma frequency is 0.87 eV normal to the bc plane, 0.24 along b and 0.18 along c, with a root mean square of 0.53. On their own k-mesh, these sums have 0.033 states per eV and atom at the Fermi level.", "The resistivity times λ is 253 × 10⁻¹⁶ Ω m² at 2° from the normal to the bc plane, 1900 at 2° from c and 2000 along b, with a harmonic mean of 602. A product of over 999 isn't given as a value, since it is only rough, and the k-mesh's noise can make it far too low.", "A plasma frequency under 0.2 eV may be mostly the k-mesh's noise.", "In this method it has few carriers, whose number rests on a slight overlap of the bands, so these figures are only rough.", "The remaining notes are on the crystal's structure and ground state.", "One compound that might be among its lowest competing phases, CmAt₃O₉ (structure by analogy, space group P2_1/c, with 52 atoms in its primitive cell), went uncalculated, so the energy above the hull may be too low.", "r²SCAN puts the filled 5f levels of curium too high and the empty ones too low, which can close a gap. Such salts are usually insulators, so the real crystal may well have a gap.", "Spin–orbit coupling takes the ground state's density of states at the Fermi level from 0.04 to 0.00 per eV per atom."]}, "run_times": {"this_property": ["r²SCAN single point with band energies, 19 runs (28 atoms, 216 k-points, spin-polarised): from 2.8 min (bands at 53 k-points) to 16 min (bands at 332 k-points) on 16 vCPUs, summing to 2.4 h.", "BoltzTraP2, band interpolation and Boltzmann transport, 5 runs (28 atoms, 18 bands): from 4 s (144 irreducible k-points) to 41 s (2,685 irreducible k-points) on 4 vCPUs, summing to 69 s.", "Together these used 38 vCPU-hours."]}}